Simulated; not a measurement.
{"material": "Fm-3m Ag(111) on P-3m1 Pd₃P₂S₈(0001)", "family": "metals on semiconductors and insulators", "design": {"substrate": "Pd3P2S8", "film": "Ag", "fit": 1}, "method": "One abrupt interface between two stoichiometric slabs in vacuum, at 0 K, with the film strained to the substrate. Indices are on the axes of each space group's standard setting. Each crystal was relaxed beforehand in r²SCAN+rVV10 in VASP. The learned potential PET-MAD ranked its faces and endings, and with D3 chose the arrangement, and but for magnetic metals and some other magnets set the film's thinning and inner displacements and each slab's far face, which DFT holds as they are. r²SCAN+rVV10 in our DFT code (PAW, 480 eV, dipole correction) relaxed up to 6 Å on each side of the interface, and the same atoms of each slab alone, for up to three pairs of endings. The values are those of the pair with the highest work of separation less the cost of its two cuts, which is the potential's less what the bare slabs gain in DFT. Band edges are those of the unstrained bulk crystals in HSE06, plus any spin–orbit shift from r²SCAN in VASP, lined up by the atoms' potentials in each slab's middle, and followed to the interface along any field there.", "check_against_measurements": {"summary": "The barriers were compared with published measurements on 249 pairs, whatever face was measured and with a pair's two barriers related by its measured gap, and were 0.45 eV off for electrons and 0.53 for holes (root mean square), with the largest misses on wide gaps. Their differences between two substrates under one metal beat predicting none, though for electrons only narrowly without the gaps of over 5 eV, but those between two metals on one substrate didn't: they were 0.44 eV off against 0.38, though 70% of those measured at 0.2 eV or more had the right sign. The works were compared with those of 62 pairs, mostly from liquid drops on ceramics or glass and then raised by 28% (the median by which the solid metals' calculated surface energies exceed their liquids' measured surface tensions), and were 0.76 J/m² too high on average, most of all on nitrides, SiC and diamond, and their differences were worse than predicting none (1.04 against 0.54 J/m²). The dipole is unchecked. Where two metals' barriers were calculated to differ by 0.65 eV or more, the measured difference was typically a third of that, so a ranking of metals is the calculation's, and may not hold in real contacts. The 25 electron barriers that were calculated at 0.6 eV or less, with 1.5 eV or more for holes, were 0.5 eV too low on average. About a fifth of the library was added after this comparison: most of its magnets, ordered alloys and semimetals, every crystal of over 24 atoms, and those with Pr, Nd or a noble gas. Eleven electron barriers with those metals, seven of them Cr's, were then 0.77 eV off, or 0.43 without Cr on BN, which was 2.2 eV too low. Three more were stopped unfinished.", "properties": {"electron barrier": {"bar": "missed, with an error in a change of substrate of 0.63 eV, against a bar of 0.40 and 1.31 for predicting no change", "least_change_taken_as_resolved": "0.65 eV"}, "hole barrier": {"bar": "missed, with an error in a change of substrate of 0.80 eV, against a bar of 0.40 and 1.71 for predicting no change", "least_change_taken_as_resolved": "0.8 eV"}}, "failed": {"a barrier's change between two metals on one substrate": "an error of 0.44 eV, against a bar of 0.40 and 0.38 for predicting no change", "work of separation": "an error in a change of 1.04 J/m², against a bar of 0.45 and 0.54 for predicting no change"}}, "warnings": ["Nothing tests how far the two crystals would react in time, or whether this interface could be grown. Other faces, endings or oxygen contents can give very different values."], "caution": "Some of these results are doubtful; see the notes after them.", "substrate": {"formula": "Pd3P2S8", "space_group": "P-3m1", "lattice_lengths_A": [6.863, 6.863, 7.261], "face": "(0001)", "cells_in_the_ending": 1, "outer_planes_before_relaxing": "S, P at 1.9 Å, S₃ at 3.0 Å", "on_the_relaxed_bare_face": "each element's outermost atom lies at a depth of 0.0 Å for S, 1.9 Å for P and 4.3 Å for Pd", "hse06_gap_eV": 2.52, "r2scan_rvv10_gap_without_spin_orbit_coupling_eV": 1.69, "spin_orbit_coupling_included": true, "bare_ionisation_energy_eV": 7.01, "bare_electron_affinity_eV": 4.49}, "film": {"formula": "Ag", "space_group": "Fm-3m", "lattice_lengths_A": [4.083, 4.083, 4.083], "face": "(111)", "cells_in_the_ending": 1, "outer_planes_before_relaxing": "Ag, Ag at 2.4 Å", "note": "The lattice lengths are the unstrained crystal's, and the bare levels the strained film's.", "bare_work_function_eV": 4.4}, "fit": "16 cells of Ag(111) on 3 of Pd₃P₂S₈(0001), with [1-10] along [1-100], in 122.4 Å² and 197 atoms; the film is strained by +2.9% and +2.9% in the plane and −2.1% along its normal", "values": {"electron_barrier_eV": 0.4, "hole_barrier_eV": 2.12, "work_of_separation_J_per_m2": 0.24, "shortest_distance_across_A": 2.52, "interface_dipole_eV": -0.49}, "standard_errors": {"electron_barrier_eV": 0.2, "hole_barrier_eV": 0.2, "interface_dipole_eV": 0.2}, "definitions": {"electron_barrier_eV": "The substrate's conduction edge less the Fermi level.", "hole_barrier_eV": "The Fermi level less the substrate's valence edge.", "work_of_separation_J_per_m2": "The energy to part the interface into two relaxed slabs, with the film still strained.", "shortest_distance_across_A": "The shortest distance between an atom of the substrate and one of the film.", "interface_dipole_eV": "How far joining raises the film's levels against the substrate's, from where a common vacuum level puts them.", "standard_errors": "Rough allowances for tied endings, a field in a slab, charge in r²SCAN's bands or a semimetal's gap on the k-mesh. They aren't statistical, and leave out the method's own error."}, "search": ["the learned potential PET-MAD, with D3's dispersion, relaxed 32 placings, and has a work of separation of 0.43 J/m² for this one", "Pd₃P₂S₈ ends, before relaxing and in one cell of its face, in S, P at 1.9 Å, S₃ at 3.0 Å"], "other_endings": [], "bonding": "shortest distance across 2.52 Å (Ag–S, the film's atom first); contacts within 1.17 times their covalent radii and 0.7 Å of both atoms' shortest: Ag–S 7.4 per nm² at 2.52–2.85 Å", "structure": {"cell_A": [[0.0, 11.887, 0.0], [-10.295, -5.944, 0.0], [0.0, 0.0, 48.0]], "symbols": "S P S S S Pd Pd Pd S S S P S S P S S S Pd Pd Pd S S S P S S P S S S Pd Pd Pd S S S P S S P S S S Pd Pd Pd S S S P S S P S S S Pd Pd Pd S S S P S S P S S S Pd Pd Pd S S S P S S P S S S Pd Pd Pd S S S P S S P S S S Pd Pd Pd S S S P S S P S S S Pd Pd Pd S S S P S Ag Ag Ag Ag Ag Ag Ag Ag Ag Ag Ag Ag Ag Ag Ag Ag Ag Ag Ag Ag Ag Ag Ag Ag Ag Ag Ag Ag Ag Ag Ag Ag Ag Ag Ag Ag Ag Ag Ag Ag Ag Ag Ag Ag Ag Ag Ag Ag Ag Ag Ag Ag Ag Ag Ag Ag Ag Ag Ag Ag Ag Ag Ag Ag Ag Ag Ag Ag Ag Ag Ag Ag Ag Ag Ag Ag Ag Ag Ag Ag", "substrate_atoms": 117, "positions_from_the_learned_potential_A": [[-3.44, 1.98, 6.9], [-3.43, 1.99, 8.8], [-3.43, 3.82, 9.87], [-5.02, 1.07, 9.87], [-1.85, 1.07, 9.87], [-1.71, 2.98, 11.23], [-5.15, 2.98, 11.22], [-6.87, 5.94, 11.22], [-6.86, 2.13, 12.58], [-5.28, 4.88, 12.58], [-8.45, 4.88, 12.58], [-6.86, 3.96, 13.64], [-3.43, 1.98, 14.16], [-6.86, 3.96, 15.54], [-3.43, 1.98, 16.07], [-3.43, 3.81, 17.12], [-5.02, 1.07, 17.12], [-1.85, 1.07, 17.12], [-1.72, 2.97, 18.48], [-5.15, 2.97, 18.48], [-6.86, 5.94, 18.48], [-6.86, 2.13, 19.85], [-5.28, 4.88, 19.85], [-8.45, 4.88, 19.85], [-6.86, 3.96, 20.9], [-3.43, 1.98, 21.42], [-6.86, 3.96, 22.81], [-3.43, 1.98, 23.33], [-3.46, 3.81, 24.39], [-5.03, 1.07, 24.41], [-1.85, 1.05, 24.37], [-1.76, 2.94, 25.72], [-5.13, 2.97, 25.76], [-6.86, 5.99, 25.74], [-6.85, 2.14, 27.21], [-5.21, 4.93, 27.05], [-8.47, 4.92, 27.13], [-6.81, 4.06, 28.04], [-6.68, 4.33, 30.01], [-6.87, 7.92, 6.9], [-6.86, -3.96, 8.8], [-6.86, -2.13, 9.87], [-8.45, -4.87, 9.87], [-5.28, 7.01, 9.87], [-5.15, -2.97, 11.23], [-8.58, -2.97, 11.22], [-0.0, 5.94, 11.22], [-10.29, -3.81, 12.58], [-8.71, -1.06, 12.58], [-1.59, 4.88, 12.58], [-10.29, -1.98, 13.64], [-6.86, -3.96, 14.16], [-10.29, -1.98, 15.54], [-6.86, -3.96, 16.07], [-6.86, -2.13, 17.12], [-8.45, 7.01, 17.12], [-5.28, 7.01, 17.12], [-5.15, -2.97, 18.48], [-8.58, -2.97, 18.48], [-0.0, 5.94, 18.48], [-0.0, 2.13, 19.85], [-8.71, -1.07, 19.85], [-1.59, 4.88, 19.85], [-10.29, -1.98, 20.9], [-6.86, -3.96, 21.42], [-10.29, -1.98, 22.81], [-6.86, -3.96, 23.33], [-6.85, -2.14, 24.44], [-8.45, -4.86, 24.39], [-5.27, 7.04, 24.41], [-5.16, 8.91, 25.8], [-8.56, -2.99, 25.77], [-0.01, 5.93, 25.83], [-0.02, 2.01, 27.0], [-8.75, -1.13, 27.26], [-1.65, 4.84, 27.14], [-0.11, 3.79, 28.05], [-0.38, 3.36, 29.99], [-0.0, 7.92, 6.9], [-10.29, 1.99, 8.8], [-10.29, 3.82, 9.87], [-1.59, 7.01, 9.87], [-8.71, 1.07, 9.87], [-8.58, 2.98, 11.23], [-1.72, 8.92, 11.22], [-3.43, 0.0, 11.22], [-3.43, 8.07, 12.58], [-1.85, -1.06, 12.58], [-5.02, -1.06, 12.58], [-3.43, 9.91, 13.64], [-0.0, 7.92, 14.16], [-3.43, 9.91, 15.54], [-0.0, 7.92, 16.07], [-0.0, 9.76, 17.12], [-1.59, 7.01, 17.12], [-8.71, 1.07, 17.12], [-8.58, 2.97, 18.48], [-1.72, 8.92, 18.48], [-3.43, 0.0, 18.48], [-3.43, 8.07, 19.85], [-1.85, -1.07, 19.85], [-5.02, -1.07, 19.85], [-3.43, 9.91, 20.9], [-0.0, 7.92, 21.42], [-3.43, 9.91, 22.81], [-0.0, 7.92, 23.33], [-10.28, 3.79, 24.43], [-1.56, 6.99, 24.45], [-8.73, 1.06, 24.47], [-8.59, 2.96, 25.81], [-1.68, 8.9, 25.79], [-3.43, 0.03, 25.74], [-3.42, 8.08, 27.21], [-1.79, -1.02, 27.08], [-5.05, -1.03, 27.14], [-3.4, -1.89, 28.05], [-3.31, -1.66, 30.04], [-4.03, 6.01, 41.1], [-4.89, 4.53, 38.8], [-3.17, 4.53, 36.5], [-4.03, 6.02, 34.21], [-4.79, 4.56, 31.91], [-4.03, 8.99, 41.1], [-4.89, 7.5, 38.8], [-3.17, 7.5, 36.5], [-4.02, 9.0, 34.2], [-4.89, 7.5, 31.93], [-4.03, 0.07, 41.1], [-4.89, -1.42, 38.8], [-3.17, -1.42, 36.5], [-4.03, 0.06, 34.2], [-5.05, -1.4, 31.92], [-4.03, 3.04, 41.1], [-4.89, 1.55, 38.8], [-3.17, 1.56, 36.5], [-4.03, 3.06, 34.21], [-4.9, 1.56, 31.94], [-1.46, 7.5, 41.1], [-2.31, 6.01, 38.8], [-0.6, 6.01, 36.5], [-1.46, 7.5, 34.23], [-2.31, 6.01, 31.93], [-1.46, 10.47, 41.1], [-2.31, 8.98, 38.8], [-0.6, 8.99, 36.5], [-1.47, 10.47, 34.2], [-2.23, 8.86, 31.92], [-1.46, 1.56, 41.1], [-2.31, 0.07, 38.8], [-0.6, 0.07, 36.5], [-1.46, 1.55, 34.2], [-2.28, 0.12, 31.91], [-1.46, 4.53, 41.1], [-2.31, 3.04, 38.8], [-0.6, 3.04, 36.5], [-1.44, 4.52, 34.21], [-2.37, 3.03, 31.92], [-9.18, 3.04, 41.1], [-10.03, 1.55, 38.8], [-8.32, 1.56, 36.5], [-9.17, 3.06, 34.24], [-10.03, 1.58, 31.95], [-9.18, 6.01, 41.1], [-10.03, 4.53, 38.8], [-8.32, 4.53, 36.5], [-9.17, 6.02, 34.21], [-10.03, 4.52, 31.94], [-9.18, -2.9, 41.1], [-10.03, -4.39, 38.8], [-8.32, -4.39, 36.5], [-9.2, -2.9, 34.21], [-10.01, -4.45, 31.91], [-9.18, 0.07, 41.1], [-10.03, -1.42, 38.8], [-8.32, -1.42, 36.5], [-9.17, 0.08, 34.25], [-9.95, -1.25, 31.96], [-6.6, 4.53, 41.1], [-7.46, 3.04, 38.8], [-5.75, 3.04, 36.5], [-6.6, 4.53, 34.19], [-7.54, 2.92, 31.94], [-6.6, 7.5, 41.1], [-7.46, 6.01, 38.8], [-5.75, 6.01, 36.5], [-6.6, 7.5, 34.21], [-7.48, 6.1, 31.91], [-6.6, -1.42, 41.1], [-7.46, -2.9, 38.8], [-5.75, -2.9, 36.5], [-6.61, -1.42, 34.23], [-7.47, -2.9, 31.94], [-6.6, 1.56, 41.1], [-7.46, 0.07, 38.8], [-5.75, 0.07, 36.5], [-6.6, 1.57, 34.23], [-7.45, 0.09, 31.94]], "relaxed_positions_A": [[-3.44, 1.98, 6.9], [-3.43, 1.99, 8.8], [-3.43, 3.82, 9.87], [-5.02, 1.07, 9.87], [-1.85, 1.07, 9.87], [-1.71, 2.98, 11.23], [-5.15, 2.98, 11.22], [-6.87, 5.94, 11.22], [-6.86, 2.13, 12.58], [-5.28, 4.88, 12.58], [-8.45, 4.88, 12.58], [-6.86, 3.96, 13.64], [-3.43, 1.98, 14.16], [-6.86, 3.96, 15.54], [-3.43, 1.98, 16.07], [-3.43, 3.81, 17.12], [-5.02, 1.07, 17.12], [-1.85, 1.07, 17.12], [-1.72, 2.97, 18.48], [-5.15, 2.97, 18.48], [-6.86, 5.94, 18.48], [-6.86, 2.13, 19.85], [-5.28, 4.88, 19.85], [-8.45, 4.88, 19.85], [-6.86, 3.96, 20.9], [-3.43, 1.98, 21.42], [-6.86, 3.96, 22.81], [-3.43, 1.98, 23.33], [-3.46, 3.82, 24.36], [-5.03, 1.07, 24.38], [-1.85, 1.05, 24.35], [-1.75, 2.96, 25.7], [-5.14, 2.98, 25.74], [-6.87, 5.98, 25.73], [-6.85, 2.16, 27.2], [-5.23, 4.93, 27.06], [-8.46, 4.92, 27.13], [-6.81, 4.06, 28.1], [-6.67, 4.31, 30.04], [-6.87, 7.92, 6.9], [-6.86, -3.96, 8.8], [-6.86, -2.13, 9.87], [-8.45, -4.87, 9.87], [-5.28, 7.01, 9.87], [-5.15, -2.97, 11.23], [-8.58, -2.97, 11.22], [-0.0, 5.94, 11.22], [-10.29, -3.81, 12.58], [-8.71, -1.06, 12.58], [-1.59, 4.88, 12.58], [-10.29, -1.98, 13.64], [-6.86, -3.96, 14.16], [-10.29, -1.98, 15.54], [-6.86, -3.96, 16.07], [-6.86, -2.13, 17.12], [-8.45, 7.01, 17.12], [-5.28, 7.01, 17.12], [-5.15, -2.97, 18.48], [-8.58, -2.97, 18.48], [0.0, 5.94, 18.48], [0.0, 2.13, 19.85], [-8.71, -1.07, 19.85], [-1.59, 4.88, 19.85], [-10.29, -1.98, 20.9], [-6.86, -3.96, 21.42], [-10.29, -1.98, 22.81], [-6.86, -3.96, 23.33], [-6.84, -2.13, 24.4], [-8.46, -4.87, 24.36], [-5.26, 7.03, 24.39], [-5.14, 8.92, 25.78], [-8.56, -2.98, 25.75], [-0.0, 5.93, 25.8], [-0.02, 2.04, 27.0], [-8.75, -1.13, 27.24], [-1.63, 4.84, 27.13], [-0.1, 3.8, 28.1], [-0.35, 3.36, 30.01], [-0.0, 7.92, 6.9], [-10.29, 1.99, 8.8], [-10.29, 3.82, 9.87], [-1.59, 7.01, 9.87], [-8.71, 1.07, 9.87], [-8.58, 2.98, 11.23], [-1.72, 8.92, 11.22], [-3.43, 0.0, 11.22], [-3.43, 8.07, 12.58], [-1.85, -1.06, 12.58], [-5.02, -1.06, 12.58], [-3.43, 9.91, 13.64], [0.0, 7.92, 14.16], [-3.43, 9.91, 15.54], [0.0, 7.92, 16.07], [0.0, 9.76, 17.12], [-1.59, 7.01, 17.12], [-8.71, 1.07, 17.12], [-8.58, 2.97, 18.48], [-1.72, 8.92, 18.48], [-3.43, 0.0, 18.48], [-3.43, 8.07, 19.85], [-1.85, -1.07, 19.85], [-5.02, -1.07, 19.85], [-3.43, 9.91, 20.9], [0.0, 7.92, 21.42], [-3.43, 9.91, 22.81], [0.0, 7.92, 23.33], [-10.28, 3.81, 24.4], [-1.57, 6.99, 24.41], [-8.72, 1.06, 24.43], [-8.58, 2.97, 25.79], [-1.69, 8.9, 25.77], [-3.43, 0.02, 25.73], [-3.42, 8.1, 27.2], [-1.8, -1.03, 27.08], [-5.03, -1.03, 27.13], [-3.4, -1.89, 28.11], [-3.3, -1.64, 30.06], [-4.04, 6.0, 41.16], [-4.9, 4.51, 38.86], [-3.18, 4.51, 36.57], [-4.03, 6.01, 34.28], [-4.78, 4.55, 31.99], [-4.04, 8.97, 41.16], [-4.9, 7.48, 38.86], [-3.18, 7.48, 36.57], [-4.02, 9.0, 34.26], [-4.9, 7.48, 32.01], [-4.04, 0.05, 41.16], [-4.9, -1.44, 38.86], [-3.18, -1.43, 36.57], [-4.03, 0.05, 34.27], [-5.04, -1.4, 32.0], [-4.04, 3.02, 41.16], [-4.9, 1.53, 38.86], [-3.18, 1.54, 36.57], [-4.04, 3.04, 34.28], [-4.89, 1.55, 32.01], [-1.47, 7.48, 41.16], [-2.33, 5.99, 38.86], [-0.61, 6.0, 36.57], [-1.46, 7.48, 34.29], [-2.32, 6.01, 31.99], [-1.47, 10.45, 41.16], [-2.33, 8.96, 38.86], [-0.61, 8.97, 36.57], [-1.47, 10.46, 34.27], [-2.22, 8.87, 32.0], [-1.47, 1.54, 41.16], [-2.33, 0.05, 38.86], [-0.61, 0.05, 36.57], [-1.45, 1.56, 34.27], [-2.28, 0.13, 32.0], [-1.47, 4.51, 41.16], [-2.33, 3.02, 38.86], [-0.61, 3.02, 36.57], [-1.45, 4.52, 34.27], [-2.37, 3.03, 31.99], [-9.19, 3.02, 41.16], [-10.05, 1.53, 38.86], [-8.33, 1.54, 36.57], [-9.19, 3.06, 34.3], [-10.04, 1.58, 32.0], [-9.19, 6.0, 41.16], [-10.05, 4.51, 38.86], [-8.33, 4.51, 36.57], [-9.17, 6.01, 34.28], [-10.04, 4.53, 32.0], [-9.19, -2.92, 41.16], [-10.05, -4.41, 38.86], [-8.33, -4.41, 36.57], [-9.2, -2.9, 34.27], [-10.01, -4.46, 31.99], [-9.19, 0.05, 41.16], [-10.05, -1.44, 38.86], [-8.33, -1.43, 36.57], [-9.17, 0.09, 34.3], [-9.96, -1.26, 32.04], [-6.62, 4.51, 41.16], [-7.47, 3.02, 38.86], [-5.76, 3.02, 36.57], [-6.6, 4.53, 34.24], [-7.54, 2.92, 32.03], [-6.62, 7.48, 41.16], [-7.47, 5.99, 38.86], [-5.76, 6.0, 36.57], [-6.61, 7.5, 34.28], [-7.49, 6.1, 31.99], [-6.62, -1.43, 41.16], [-7.47, -2.92, 38.86], [-5.76, -2.92, 36.57], [-6.62, -1.43, 34.29], [-7.47, -2.9, 31.99], [-6.62, 1.54, 41.16], [-7.47, 0.05, 38.86], [-5.76, 0.05, 36.57], [-6.59, 1.56, 34.29], [-7.45, 0.08, 31.99]], "largest_force_eV_per_A": 0.028}, "notes_on_the_results": {"known_limit": "Against measurements of liquid metals on crystals with a gap, this method's works of separation did worse than predicting no change. They are those of ideal, clean faces, and can be many times the measured ones, above all on diamond, SiC and nitrides. ", "warnings": ["The Fermi level has reached r²SCAN's own conduction band, whose carriers hold it back, so the barriers are less sure. The edges are read just behind the relaxed atoms."]}, "run_times": ["structure search with the learned potential PET-MAD and D3 (197 atoms): 289 s on 16 vCPUs (AMD EPYC).", "r²SCAN+rVV10 potentials and edges of a bulk crystal in our DFT code (13 atoms): 12 s on 16 vCPUs (Intel Xeon).", "HSE06 band edges of a bulk crystal in our DFT code (13 atoms): 12 s on 16 vCPUs (AMD EPYC).", "r²SCAN+rVV10 relaxation of a slab in our DFT code, 3 runs (80 to 197 atoms): 58 to 1,127 s each on 16 vCPUs (AMD EPYC, Intel Xeon).", "r²SCAN+rVV10 single point of a slab in our DFT code (197 atoms): 434 s on 60 vCPUs (AMD EPYC).", "r²SCAN+rVV10 single point of a slab in our DFT code, 2 runs (80 to 117 atoms): 198 to 237 s each on 16 vCPUs (AMD EPYC)."]}